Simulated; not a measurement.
{"material": "P6₃mc CdS(10-10) on P-3m1 Nd₂O₂Se(0001)", "family": "junctions of semiconductors and insulators", "design": {"substrate": "Nd2O2Se", "film": "CdS", "fit": 1}, "method": "One abrupt interface between two stoichiometric slabs in vacuum, at 0 K, with the film strained to the substrate. Indices are on the axes of each space group's standard setting. Each crystal was relaxed beforehand in r²SCAN+rVV10 in VASP. The learned potential PET-MAD ranked its faces and endings, and with D3 chose the arrangement, and but for magnetic metals and some other magnets set the film's thinning and inner displacements and each slab's far face, which DFT holds as they are. r²SCAN+rVV10 in our DFT code (PAW, 480 eV, dipole correction) relaxed up to 6 Å on each side of the interface, and the same atoms of each slab alone, for up to three pairs of endings. The values are those of the pair with the highest work of separation less the cost of its two cuts, which is the potential's less what the bare slabs gain in DFT. Band edges are those of the unstrained bulk crystals in HSE06, plus any spin–orbit shift from r²SCAN in VASP, lined up by the atoms' potentials in each slab's middle, and followed to the interface along any field there.", "check_against_measurements": {"summary": "The valence offsets were compared with published measurements on 103 pairs, whatever face was measured, and the conduction offsets on 40, many of them derived from measured gaps. They were 0.91 and 0.93 eV off (root mean square). Half of the valence offsets were within 0.38 eV, but 19 missed by over 1 eV, and the worst by 3.9 eV. Sorted afterwards, those with a face that is said to be made neutral by a partly filled plane, or with a warning of a field, did no better than predicting no change, and those with a gap of over 6 eV were about 1.2 eV off. The work and the dipole are unchecked. About a fifth of the library was added after this comparison: most of its magnets, ordered alloys and semimetals, every crystal of over 24 atoms, and those with Pr, Nd or a noble gas.", "properties": {"valence offset": {"bar": "missed, with a mean error in a change of 0.92 eV, against a bar of 0.35 and 1.76 for predicting no change", "least_change_taken_as_resolved": "0.95 eV"}, "conduction offset": {"bar": "missed, with a mean error in a change of 0.70 eV, against a bar of 0.35 and 1.42 for predicting no change", "least_change_taken_as_resolved": "0.95 eV"}}}, "warnings": ["The 4f electrons of Nd are held in the core, as for a trivalent atom, by pslibrary's PAW files with an added f projector that was set by agreement with VASP.", "In real Nd₂O₂Se, 4f levels can lie inside this gap, which may then be narrower, and neither code has them.", "Nothing tests how far the two crystals would react in time, or whether this interface could be grown. Other faces, endings or oxygen contents can give very different values."], "substrate": {"formula": "Nd2O2Se", "space_group": "P-3m1", "lattice_lengths_A": [3.991, 3.991, 7.023], "face": "(0001)", "cells_in_the_ending": 1, "outer_planes_before_relaxing": "O, Nd at 0.6 Å, Se at 2.6 Å", "on_the_relaxed_bare_face": "each element's outermost atom lies at a depth of 0.0 Å for O, 0.6 Å for Nd and 2.6 Å for Se", "hse06_gap_eV": 2.98, "r2scan_rvv10_gap_without_spin_orbit_coupling_eV": 2.46, "spin_orbit_coupling_included": true, "bare_ionisation_energy_eV": 4.86, "bare_electron_affinity_eV": 1.88}, "film": {"formula": "CdS", "space_group": "P6_3mc", "lattice_lengths_A": [4.149, 4.149, 6.761], "face": "(10-10)", "cells_in_the_ending": 1, "outer_planes_before_relaxing": "CdS, CdS at 1.2 Å", "on_the_relaxed_bare_face": "each element's outermost atom lies at a depth of 0.0 Å for S and 0.8 Å for Cd", "note": "The lattice lengths are the unstrained crystal's, and the bare levels the strained film's.", "hse06_gap_eV": 2.19, "r2scan_rvv10_gap_without_spin_orbit_coupling_eV": 1.59, "spin_orbit_coupling_included": true, "bare_ionisation_energy_eV": 6.76, "bare_electron_affinity_eV": 4.56}, "fit": "1 cell of CdS(10-10) on 2 of Nd₂O₂Se(0001), with [1-210] along [11-20], in 27.6 Å² and 54 atoms; the film is strained by +2.2% and −3.8% in the plane and +1.3% along its normal", "values": {"valence_offset_eV": -0.42, "conduction_offset_eV": -1.21, "work_of_separation_J_per_m2": 0.93, "shortest_distance_across_A": 2.26, "interface_dipole_eV": 1.48, "alignment": "staggered (type II), with the lower conduction edge in CdS and the higher valence edge in Nd₂O₂Se"}, "standard_errors": {}, "definitions": {"valence_offset_eV": "The film's valence edge less the substrate's.", "conduction_offset_eV": "The film's conduction edge less the substrate's.", "work_of_separation_J_per_m2": "The energy to part the interface into two relaxed slabs, with the film still strained.", "shortest_distance_across_A": "The shortest distance between an atom of the substrate and one of the film.", "interface_dipole_eV": "How far joining raises the film's levels against the substrate's, from where a common vacuum level puts them."}, "search": ["the learned potential PET-MAD, with D3's dispersion, relaxed 32 placings, and has a work of separation of 0.88 J/m² for this one", "Nd₂O₂Se ends, before relaxing and in one cell of its face, in O, Nd at 0.6 Å, Se at 2.6 Å", "CdS ends, before relaxing and in one cell of its face, in CdS, CdS at 1.2 Å", "the potential has no spin, and was given La in place of Nd"], "other_endings": [], "bonding": "shortest distance across 2.26 Å (Cd–O, the film's atom first); contacts within 1.17 times their covalent radii and 0.7 Å of both atoms' shortest: Cd–O 3.6 per nm² at 2.26 Å, S–Nd 3.6 per nm² at 2.89 Å", "structure": {"cell_A": [[3.991, 0.0, 0.0], [0.0, 6.912, 0.0], [0.0, 0.0, 56.0]], "symbols": "O Nd Se Nd O O Nd Se Nd O O Nd Se Nd O O Nd Se Nd O O Nd Se Nd O O Nd Se Nd O Cd S Cd S Cd S Cd S Cd S Cd S Cd S Cd S Cd S Cd S Cd S Cd S", "substrate_atoms": 30, "positions_from_the_learned_potential_A": [[3.99, 2.3, 7.26], [1.99, 1.15, 7.84], [3.99, 0.0, 9.94], [0.0, 2.3, 12.05], [2.0, 1.15, 12.65], [0.0, 2.3, 14.41], [2.0, 1.15, 15.02], [0.0, 0.0, 17.04], [0.0, 2.3, 19.07], [2.0, 1.15, 19.67], [0.0, 2.3, 21.44], [1.99, 1.14, 22.13], [0.01, 6.84, 24.15], [3.97, 2.21, 26.3], [2.01, 1.07, 26.69], [1.99, 5.76, 7.26], [3.99, 4.61, 7.84], [1.99, 3.46, 9.94], [2.0, 5.76, 12.05], [0.0, 4.61, 12.65], [2.0, 5.76, 14.41], [0.0, 4.61, 15.02], [2.0, 3.46, 17.04], [2.0, 5.76, 19.07], [0.0, 4.61, 19.67], [2.0, 5.76, 21.44], [0.01, 4.6, 22.09], [1.99, 3.48, 24.2], [1.94, 5.77, 26.29], [3.98, 4.64, 27.04], [0.03, 0.52, 47.94], [0.04, 5.17, 48.74], [2.03, 4.44, 47.43], [2.03, 1.85, 47.26], [2.03, 0.98, 44.86], [2.03, 5.35, 45.0], [0.03, 4.5, 43.69], [0.03, 1.94, 43.66], [0.03, 1.05, 41.29], [0.03, 5.4, 41.32], [2.03, 4.5, 40.05], [2.03, 1.94, 40.02], [2.03, 1.05, 37.65], [2.03, 5.4, 37.68], [0.03, 4.5, 36.41], [0.03, 1.94, 36.38], [0.03, 1.05, 34.01], [0.03, 5.4, 34.04], [2.04, 4.55, 32.75], [2.05, 2.01, 32.78], [2.01, 1.14, 30.46], [2.03, 5.48, 30.29], [0.03, 4.35, 29.29], [3.97, 1.89, 29.24]], "relaxed_positions_A": [[3.99, 2.3, 7.26], [1.99, 1.15, 7.84], [3.99, 0.0, 9.94], [0.0, 2.3, 12.05], [2.0, 1.15, 12.65], [0.0, 2.3, 14.41], [2.0, 1.15, 15.02], [0.0, 0.0, 17.04], [0.0, 2.3, 19.07], [2.0, 1.15, 19.67], [0.0, 2.3, 21.44], [2.0, 1.15, 22.04], [0.0, 6.89, 24.05], [3.99, 2.21, 26.15], [2.0, 1.06, 26.54], [1.99, 5.76, 7.26], [3.99, 4.61, 7.84], [1.99, 3.46, 9.94], [2.0, 5.76, 12.05], [0.0, 4.61, 12.65], [2.0, 5.76, 14.41], [0.0, 4.61, 15.02], [2.0, 3.46, 17.04], [2.0, 5.76, 19.07], [0.0, 4.61, 19.67], [2.0, 5.76, 21.44], [0.0, 4.6, 22.04], [2.0, 3.45, 24.1], [2.0, 5.77, 26.06], [3.99, 4.69, 26.83], [0.01, 0.64, 47.76], [0.02, 5.29, 48.56], [2.01, 4.56, 47.25], [2.01, 1.97, 47.08], [2.01, 1.09, 44.67], [2.01, 5.47, 44.81], [0.01, 4.62, 43.5], [0.01, 2.06, 43.48], [0.01, 1.16, 41.11], [0.01, 5.52, 41.14], [2.01, 4.62, 39.86], [2.01, 2.06, 39.84], [2.01, 1.16, 37.47], [2.01, 5.52, 37.49], [0.01, 4.62, 36.22], [0.01, 2.06, 36.2], [0.01, 1.16, 33.83], [0.01, 5.52, 33.85], [2.01, 4.62, 32.58], [2.01, 2.08, 32.6], [2.0, 1.19, 30.24], [2.0, 5.55, 30.19], [0.01, 4.51, 29.08], [4.0, 2.02, 29.03]], "largest_force_eV_per_A": 0.069}, "run_times": ["structure search with the learned potential PET-MAD and D3 (54 atoms): 78 s on 16 vCPUs (AMD EPYC).", "r²SCAN+rVV10 potentials and edges of a bulk crystal in our DFT code, 2 runs (4 to 5 atoms): 5 s each on 16 vCPUs (AMD EPYC, Intel Xeon).", "HSE06 band edges of a bulk crystal in our DFT code (5 atoms): 28 s on 16 vCPUs (AMD EPYC).", "HSE06 band edges of a bulk crystal in our DFT code (4 atoms): 23 s on 16 vCPUs (Intel Xeon).", "r²SCAN+rVV10 relaxation of a slab in our DFT code, 3 runs (24 to 54 atoms): 16 to 155 s each on 16 vCPUs (Intel Xeon).", "r²SCAN+rVV10 single point of a slab in our DFT code, 3 runs (24 to 54 atoms): 24 to 109 s each on 16 vCPUs (Intel Xeon)."]}